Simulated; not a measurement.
{"property": "segregation of a dopant, solute or vacancy to a planar fault", "host": "InN", "host_structure": "wurtzite", "fault": "I1 stacking fault on (0 0 0 1)", "guest": "Zr on a site of In, at a charge of +1", "series": ["Guests on sites of In at the I1 stacking fault on (0 0 0 1) in wurtzite InN"], "definition": "A segregation energy is that of the cell with the guest at a site, less that with it at the reference, 12.5 Å from the fault's middle. A negative one means that the fault binds the guest. The cell has a uniform background of opposite charge, and no free carriers. The record is for this charge alone, which needn't be the stable one. The fault is polar: in r²SCAN an electron's potential energy steps by −0.099 eV across it, as the height rises towards the cation face. So a positive guest lies 0.099 eV higher anywhere above the fault, until free carriers screen the step. Its energies are shifted to count from the crystal on the other side, with the repeated cell's own field taken out. Every method takes r²SCAN's step, so they agree more than they otherwise would.", "method": "r²SCAN, with plane waves and PAW, in a fixed periodic cell of 216 sites, in which the faults lie 26 Å apart and the guest 12.3 Å from its images. The learned potential PET-MAD, which knows no charge, relaxed 24 starts, with the guest or its neighbours pushed off each site. r²SCAN relaxed every atom, from each ideal site, shaken and without symmetry. The plane waves faded out smoothly about a cutoff of 510 eV, with Gaussian smearing of 0.01 eV, and energies are taken to zero width. The k-mesh was 2×2×1, shifted off Γ. The DFT code's search for lower electronic states ran on each final structure, and included magnetic ones. HSE06 and PBEsol repeated the main sites as single points on r²SCAN's structures, at 480 and 480 eV. The structures were scaled by 0.998 for PBEsol, which brings the pure host to that functional's own volume. There is no spin–orbit coupling, and no vibration or temperature. Neighbours are listed out to 2.64 Å, or to 1.22 times the nearest one's distance if that is more.", "known_errors": "No segregation energy has been checked against a measurement. Wider or longer cells moved ten guests' energies by 0.003 eV (3%) on average, and at most by 0.019. A search with about three times the starts, and harder shakes, changed one of 32 cases drawn at random by over 0.01 eV: an interstitial H, by 0.08. None of those guests had a lone pair.", "segregation_energy_on_the_site_nearest_the_fault's_middle_eV": {"r2SCAN": 0.043, "HSE06": 0.042, "PBEsol": 0.048}, "agreement": "The methods agree on the sign. They span 0.006, or 14% of their mean size.", "lowest_site_near_the_fault": {"height_ang": -3.95, "segregation_energy_eV": {"r2SCAN": 0.004, "HSE06": 0.001, "PBEsol": 0.008}}, "sites": [{"height_ang": -1.09, "segregation_energy_eV": {"r2SCAN": 0.043, "HSE06": 0.042, "PBEsol": 0.048}, "r2SCAN": {"without_the_guest": {"stacking": "cubic", "neighbours_ang": "3 N at 2.163, 1 N at 2.176", "bader_charge_e": 1.55}, "neighbours_ang": "3 N at 2.088, 1 N at 2.095", "move_off_the_site_ang": 0.03, "bader_charge_e": 2.31, "gap_on_a_mesh_that_misses_the_band_edges_eV": 1.03}}, {"height_ang": 1.78, "segregation_energy_eV": {"r2SCAN": 0.135, "HSE06": 0.135, "PBEsol": 0.129}, "r2SCAN": {"without_the_guest": {"stacking": "hexagonal", "neighbours_ang": "3 N at 2.164, 1 N at 2.170", "bader_charge_e": 1.54}, "neighbours_ang": "1 N at 2.082, 3 N at 2.089", "move_off_the_site_ang": 0.0, "bader_charge_e": 2.3, "gap_on_a_mesh_that_misses_the_band_edges_eV": 1.02}}, {"height_ang": -3.95, "segregation_energy_eV": {"r2SCAN": 0.004, "HSE06": 0.001, "PBEsol": 0.008}, "r2SCAN": {"without_the_guest": {"stacking": "hexagonal", "neighbours_ang": "3 N at 2.162, 1 N at 2.169", "bader_charge_e": 1.55}, "neighbours_ang": "4 N at 2.088", "move_off_the_site_ang": 0.02, "bader_charge_e": 2.31, "gap_on_a_mesh_that_misses_the_band_edges_eV": 1.05}}, {"height_ang": 4.65, "segregation_energy_eV": {"r2SCAN": 0.103}, "r2SCAN": {"without_the_guest": {"stacking": "hexagonal", "neighbours_ang": "3 N at 2.162, 1 N at 2.170", "bader_charge_e": 1.55}, "neighbours_ang": "1 N at 2.084, 3 N at 2.089", "move_off_the_site_ang": 0.02, "bader_charge_e": 2.31, "gap_on_a_mesh_that_misses_the_band_edges_eV": 1.01}}, {"height_ang": 10.37, "segregation_energy_eV": {"r2SCAN": 0.099}, "r2SCAN": {"without_the_guest": {"stacking": "hexagonal", "neighbours_ang": "3 N at 2.162, 1 N at 2.170", "bader_charge_e": 1.55}, "neighbours_ang": "1 N at 2.084, 3 N at 2.089", "move_off_the_site_ang": 0.02, "bader_charge_e": 2.31, "gap_on_a_mesh_that_misses_the_band_edges_eV": 1.03}}, {"height_ang": -12.54, "role": "the reference", "stands_at_eV": 0.0, "r2SCAN": {"without_the_guest": {"stacking": "hexagonal", "neighbours_ang": "3 N at 2.162, 1 N at 2.170", "bader_charge_e": 1.55}, "neighbours_ang": "1 N at 2.084, 3 N at 2.089", "move_off_the_site_ang": 0.02, "bader_charge_e": 2.31, "gap_on_a_mesh_that_misses_the_band_edges_eV": 1.05}}], "clean_fault_r2SCAN": {"energy_mJ_per_m2": 40.8, "expansion_along_the_normal_ang": 0.02, "volume_for_each_site_ang3": 15.6}, "perfect_crystal_r2SCAN": {"space_group": "P6_3mc (186)", "unstrained_cell_to_which_the_indices_refer": {"a_ang": 3.548, "b_ang": 3.548, "c_ang": 5.722, "alpha": 90.0, "beta": 90.0, "gamma": 120.0}, "bulk_modulus_at_fixed_shape_and_sites_GPa": 140, "unstrained_gap_eV": 0.08}, "structures_r2SCAN": {"about": "The atoms are those nearest the guest, in Å from it, with z along the fault's normal.", "cell_ang": [[10.643, -6.145, 0.0], [0.0, 12.289, 0.0], [-1.774, 1.024, 25.769]], "at_a_height_of_-1.09_ang": ["Zr 0.000 0.000 0.000", "N 1.718 -0.992 -0.650", "N -1.718 -0.992 -0.650", "N 0.000 1.984 -0.650", "N 0.000 0.000 2.095", "N 0.000 0.000 -3.512", "In 1.783 -1.030 -2.863", "In -1.783 -1.030 -2.863", "In 0.000 2.059 -2.863", "In 0.000 -2.060 2.898", "In 1.784 1.030 2.898", "In -1.784 1.030 2.898", "In 1.786 3.084 0.025", "In 3.564 0.005 0.025", "In -1.778 -3.089 0.025", "In 1.778 -3.089 0.025", "In -3.564 0.005 0.025", "In -1.786 3.084 0.025"], "at_the_reference": ["Zr 0.000 0.000 0.000", "N 0.000 0.000 2.084", "N -1.719 -0.993 -0.651", "N 1.719 -0.993 -0.651", "N 0.000 1.985 -0.651", "N 0.000 0.000 -3.514", "In -1.782 -1.030 -2.864", "In 0.000 2.058 -2.864", "In 1.783 -1.030 -2.864", "In -1.785 -1.031 2.884", "In 1.784 -1.030 2.884", "In 0.000 2.060 2.884", "In 3.564 0.006 0.017", "In -1.777 -3.090 0.017", "In 1.777 -3.090 0.017", "In -3.564 0.006 0.017", "In -1.787 3.084 0.017", "In 1.787 3.084 0.017"]}, "run_times": ["r²SCAN relaxation of the perfect crystal, in the DFT code (4 atoms): 14 s on 8 vCPUs (AMD EPYC).", "r²SCAN relaxation of a fault, with single points of it and of the perfect crystal, in the DFT code, 2 runs (18 to 34 atoms): 140 to 239 s each on 16 vCPUs (AMD EPYC, Intel Xeon).", "a search of a guest's sites and forms on the learned potential PET-MAD (216 atoms): 161 s on 16 vCPUs (AMD EPYC).", "r²SCAN runs of the wide cell without a guest, in the DFT code, 2 runs (216 atoms): 61 to 761 s each on 16 vCPUs (Intel Xeon).", "r²SCAN relaxation and single point of a guest at one site, in the DFT code, 6 runs (216 atoms): 648 to 1,292 s each on 16 vCPUs (AMD EPYC, Intel Xeon).", "HSE06 single points on r²SCAN's structures, in the DFT code (216 atoms): 114 s on one H100.", "PBEsol search for the perfect crystal's volume, in the DFT code (4 atoms): 5 s on 8 vCPUs (AMD EPYC).", "PBEsol single points on r²SCAN's structures, in the DFT code, 4 runs (216 atoms): 339 to 506 s each on 16 vCPUs (AMD EPYC 9755, Intel Xeon, Intel Xeon 6975P-C)."]}